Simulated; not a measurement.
{"formula": "SrCaCu2", "space_group": "R3m", "property": "plasma frequency and Fermi velocity", "method": {"name": "r²SCAN+rVV10", "program": "The DFT code and BoltzTraP2 26.3.1", "known_error": "In our tests on 28 metals, its plasma frequencies missed the measured ones by 13% in the median and were mostly too high, most of all in the magnets Fe and FeSn, at 1.7 and 2.6 times the measured."}, "notes": ["BoltzTraP2 interpolated the bands from 4336 irreducible k-points. The sums over the Fermi surface are at 300 K, without spin–orbit coupling. The plasma frequency is Drude's, unscreened. All electrons are taken to have one mean free path λ, which isn't calculated. Correlations that make electrons heavier are left out."], "caution": "The crystal's structure or ground state is in some doubt; see the notes after the results.", "structure": {"cell": {"a": 4.2, "c": 22.222}, "sites": [["Sr", "3a", 0, 0, 0], ["Ca", "3a", 0, 0, 0.1733], ["Cu", "3a", 0, 0, 0.4256], ["Cu", "3a", 0, 0, 0.7595]], "relaxed_in": "r²SCAN+rVV10", "starting_structure": "a guess, made by putting other elements into another crystal's structure, and relaxing or resizing it with learned potentials"}, "values": {"plasma_frequency_eV": 4.26, "rms_fermi_velocity_1e5_m_per_s": 6.09, "resistivity_times_mean_free_path_1e-16_ohm_m2": 17.6, "lowest_plasma_frequency_eV": 4.17, "highest_plasma_frequency_eV": 4.3, "resistivity_times_mean_free_path_along_best_axis_1e-16_ohm_m2": 17.0, "resistivity_times_mean_free_path_along_worst_axis_1e-16_ohm_m2": 19.0}, "ground_state": {"method": "r²SCAN+rVV10", "program": "dft", "energy_above_hull_meV_per_atom": 13, "magnetic_order": "none"}, "notes_on_the_results": {"notes": ["The plasma frequency is 4.30 eV in the ab plane and 4.17 along c, with a root mean square of 4.26. On their own k-mesh, these sums have 0.53 states per eV and atom at the Fermi level.", "The resistivity times λ is 17.0 × 10⁻¹⁶ Ω m² in the ab plane and 19.0 along c, with a harmonic mean of 17.6.", "The remaining notes are on the crystal's structure and ground state.", "Learned potentials relaxed some other structures of this formula and put them higher, and DFT didn't calculate them, so one may still be lower."]}, "run_times": {"this_property": ["r²SCAN+rVV10 single point with band energies, 2 runs (4 atoms, 400 k-points): 18 s (bands at 88 k-points) and 22 s (bands at 213 k-points) on 4 vCPUs (AMD EPYC).", "r²SCAN+rVV10 single point with band energies, 8 runs (4 atoms, 400 k-points): from 9 s (bands at 320 k-points) to 26 s (bands at 2,168 k-points) on 16 vCPUs (AMD EPYC), summing to 1.9 min.", "BoltzTraP2, band interpolation and Boltzmann transport, 4 runs (4 atoms, 3 bands): from 11 s (512 irreducible k-points) to 23 s (1,513 irreducible k-points) on 4 vCPUs (AMD EPYC), summing to 61 s.", "BoltzTraP2, band interpolation and Boltzmann transport (4 atoms, 3 bands, 4,336 irreducible k-points): 76 s on 32 vCPUs (AMD EPYC).", "Together these used 78 vCPU-minutes."]}}